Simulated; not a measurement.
{"material": "P4/nmm PbClF(001) on P4mm PbTiO₃(100)", "family": "junctions of semiconductors and insulators", "design": {"substrate": "PbTiO3", "film": "PbClF", "fit": 1}, "method": "One abrupt interface between two stoichiometric slabs in vacuum, at 0 K, with the film strained to the substrate. Indices are on the axes of each space group's standard setting. Each crystal was relaxed beforehand in r²SCAN+rVV10 in VASP. The learned potential PET-MAD ranked its faces and endings, and with D3 chose the arrangement, and but for magnetic metals and some other magnets set the film's thinning and inner displacements and each slab's far face, which DFT holds as they are. r²SCAN+rVV10 in our DFT code (PAW, 480 eV, dipole correction) relaxed up to 6 Å on each side of the interface, and the same atoms of each slab alone, for up to three pairs of endings. The values are those of the pair with the highest work of separation less the cost of its two cuts, which is the potential's less what the bare slabs gain in DFT. Band edges are those of the unstrained bulk crystals in HSE06, plus any spin–orbit shift, lined up by the atoms' potentials in each slab's middle, and followed to the interface along any field there. The spin–orbit shifts of PbTiO₃ and PbClF are HSE06's own, on that build. They're how far the whole zone's edges move, against the mean potential, when the coupling is turned on.", "check_against_measurements": {"summary": "The valence offsets were compared with published measurements on 103 pairs, whatever face was measured, and the conduction offsets on 40, many of them derived from measured gaps. They were 0.91 and 0.93 eV off (root mean square). Half of the valence offsets were within 0.38 eV, but 19 missed by over 1 eV, and the worst by 3.9 eV. Sorted afterwards, those with a face that is said to be made neutral by a partly filled plane, or with a warning of a field, did no better than predicting no change, and those with a gap of over 6 eV were about 1.2 eV off. The work and the dipole are unchecked. About a fifth of the library was added after this comparison: most of its magnets, ordered alloys and semimetals, every crystal of over 24 atoms, and those with Pr, Nd or a noble gas.", "properties": {"valence offset": {"bar": "missed, with a mean error in a change of 0.92 eV, against a bar of 0.35 and 1.76 for predicting no change", "least_change_taken_as_resolved": "0.95 eV"}, "conduction offset": {"bar": "missed, with a mean error in a change of 0.70 eV, against a bar of 0.35 and 1.42 for predicting no change", "least_change_taken_as_resolved": "0.95 eV"}}}, "warnings": ["Nothing tests how far the two crystals would react in time, or whether this interface could be grown. Other faces, endings or oxygen contents can give very different values."], "caution": "Some of these results are doubtful; see the notes after them.", "substrate": {"formula": "PbTiO3", "space_group": "P4mm", "lattice_lengths_A": [3.895, 3.895, 4.133], "face": "(100)", "cells_in_the_ending": 1, "outer_planes_before_relaxing": "TiO₂, PbO at 1.9 Å", "on_the_relaxed_bare_face": "each element's outermost atom lies at a depth of 0.0 Å for O, 0.2 Å for Ti and 1.8 Å for Pb", "hse06_gap_eV": 2.84, "r2scan_rvv10_gap_without_spin_orbit_coupling_eV": 2.0, "spin_orbit_coupling_included": true, "bare_ionisation_energy_eV": 6.11, "bare_electron_affinity_eV": 3.27}, "film": {"formula": "PbClF", "space_group": "P4/nmm", "lattice_lengths_A": [4.088, 4.088, 7.194], "face": "(001)", "cells_in_the_ending": 1, "outer_planes_before_relaxing": "Cl, Pb at 1.0 Å, F₂ at 2.5 Å", "on_the_relaxed_bare_face": "each element's outermost atom lies at a depth of 0.0 Å for Cl, 1.1 Å for Pb and 2.6 Å for F", "note": "The lattice lengths are the unstrained crystal's, and the bare levels the strained film's.", "hse06_gap_eV": 4.19, "r2scan_rvv10_gap_without_spin_orbit_coupling_eV": 3.88, "spin_orbit_coupling_included": true, "bare_ionisation_energy_eV": 8.18, "bare_electron_affinity_eV": 3.99}, "fit": "1 cell of PbClF(001) on 1 of PbTiO₃(100), with [010] along [010], in 16.1 Å² and 43 atoms; the film is strained by +1.1% and −4.7% in the plane and +2.6% along its normal", "values": {"valence_offset_eV": -2.52, "conduction_offset_eV": -1.18, "work_of_separation_J_per_m2": 0.66, "shortest_distance_across_A": 2.64, "interface_dipole_eV": -0.46, "alignment": "staggered (type II), with the lower conduction edge in PbClF and the higher valence edge in PbTiO₃"}, "standard_errors": {}, "definitions": {"valence_offset_eV": "The film's valence edge less the substrate's.", "conduction_offset_eV": "The film's conduction edge less the substrate's.", "work_of_separation_J_per_m2": "The energy to part the interface into two relaxed slabs, with the film still strained.", "shortest_distance_across_A": "The shortest distance between an atom of the substrate and one of the film.", "interface_dipole_eV": "How far joining raises the film's levels against the substrate's, from where a common vacuum level puts them."}, "search": ["the learned potential PET-MAD, with D3's dispersion, relaxed 32 placings of 2 pairs of endings, and has a work of separation of 0.73 J/m² for this one", "PbTiO₃ ends, before relaxing and in one cell of its face, in TiO₂, PbO at 1.9 Å", "PbClF ends, before relaxing and in one cell of its face, in Cl, Pb at 1.0 Å, F₂ at 2.5 Å"], "other_endings": ["in the same DFT with PbTiO₃ ending in PbO, TiO₂ at 1.9 Å, which ranks 0.38 J/m² behind: valence offset −3.38 eV, conduction offset −2.03 eV, dipole −0.32 eV and work of separation 0.28 J/m², with a bare ionisation energy of 5.12 eV for PbTiO₃ and Cl–Pb nearest across (its joined cell's furthest atom, of Pb, moved 0.19 Å)"], "bonding": "shortest distance across 2.64 Å (Cl–Ti, the film's atom first); contacts within 1.17 times their covalent radii and 0.7 Å of both atoms' shortest: Cl–Ti 6.2 per nm² at 2.64 Å", "structure": {"cell_A": [[3.895, 0.0, 0.0], [0.0, 4.133, 0.0], [0.0, 0.0, 53.76]], "symbols": "Pb O Ti O O Pb O Ti O O Pb O Ti O O Pb O Ti O O Pb O Ti O O Cl Pb F F Pb Cl Cl Pb F F Pb Cl Cl Pb F F Pb Cl", "substrate_atoms": 25, "positions_from_the_learned_potential_A": [[0.01, 3.96, 6.92], [1.95, 2.58, 6.91], [1.95, 2.21, 8.76], [1.94, 0.44, 8.77], [3.89, 2.58, 8.79], [0.01, 4.12, 10.79], [1.94, 2.56, 10.76], [1.95, 2.23, 12.7], [1.95, 0.44, 12.7], [0.0, 2.54, 12.7], [0.0, 0.02, 14.65], [1.95, 2.54, 14.65], [1.95, 2.23, 16.59], [1.95, 0.44, 16.59], [0.0, 2.54, 16.59], [0.0, 0.02, 18.54], [1.95, 2.54, 18.54], [1.95, 2.22, 20.47], [1.95, 0.46, 20.47], [0.0, 2.55, 20.47], [0.0, 0.04, 22.57], [1.95, 2.52, 22.43], [1.95, 2.22, 24.28], [1.95, 0.46, 24.35], [0.0, 2.51, 24.38], [0.0, 0.42, 46.85], [1.95, 2.47, 45.72], [0.0, 2.48, 44.17], [1.95, 0.42, 44.21], [0.0, 0.41, 42.67], [1.95, 2.48, 41.57], [0.0, 0.41, 39.39], [1.95, 2.48, 38.31], [0.0, 2.48, 36.78], [1.95, 0.41, 36.81], [0.0, 0.41, 35.27], [1.95, 2.48, 34.19], [0.0, 0.41, 32.01], [1.95, 2.48, 30.98], [0.0, 2.48, 29.4], [1.95, 0.41, 29.41], [3.89, 0.41, 27.91], [1.95, 2.48, 26.91]], "relaxed_positions_A": [[0.01, 3.96, 6.92], [1.95, 2.58, 6.91], [1.95, 2.21, 8.76], [1.94, 0.44, 8.77], [3.89, 2.58, 8.79], [0.01, 4.12, 10.79], [1.94, 2.56, 10.76], [1.95, 2.23, 12.7], [1.95, 0.44, 12.7], [0.0, 2.54, 12.7], [0.0, 0.02, 14.65], [1.95, 2.54, 14.65], [1.95, 2.23, 16.59], [1.95, 0.44, 16.59], [0.0, 2.54, 16.59], [0.0, 0.02, 18.54], [1.95, 2.54, 18.54], [1.95, 2.23, 20.46], [1.95, 0.46, 20.48], [0.0, 2.55, 20.48], [0.0, 0.05, 22.55], [1.95, 2.53, 22.44], [1.95, 2.23, 24.27], [1.95, 0.47, 24.37], [-0.0, 2.52, 24.4], [0.0, 0.42, 46.77], [1.95, 2.48, 45.64], [0.0, 2.49, 44.1], [1.95, 0.42, 44.13], [-0.0, 0.42, 42.59], [1.95, 2.48, 41.49], [-0.0, 0.42, 39.32], [1.95, 2.48, 38.23], [-0.0, 2.48, 36.7], [1.95, 0.42, 36.73], [-0.0, 0.42, 35.2], [1.95, 2.48, 34.11], [-0.0, 0.42, 31.94], [1.95, 2.49, 30.86], [-0.0, 2.5, 29.33], [1.95, 0.42, 29.35], [3.9, 0.42, 27.81], [1.95, 2.5, 26.9]], "largest_force_eV_per_A": 0.039}, "notes_on_the_results": {"warnings": ["The comparison with measurements had no search of the whole zone, and took every spin–orbit shift from r²SCAN, so it doesn't test how the edges of PbTiO₃ and PbClF are found here."]}, "run_times": ["structure search with the learned potential PET-MAD and D3 (43 atoms): 148 s on 16 vCPUs (AMD EPYC).", "r²SCAN+rVV10 potentials and edges of a bulk crystal in our DFT code, 2 runs (5 to 6 atoms): 4 to 6 s each on 16 vCPUs (AMD EPYC).", "HSE06 band edges of a bulk crystal in our DFT code, 2 runs (5 to 6 atoms): 7 to 10 s each on 16 vCPUs (AMD EPYC).", "r²SCAN+rVV10 relaxation of a slab in our DFT code, 5 runs (18 to 43 atoms): 29 to 206 s each on 16 vCPUs (AMD EPYC, Intel Xeon).", "r²SCAN+rVV10 single point of a slab in our DFT code, 5 runs (18 to 43 atoms): 10 to 99 s each on 16 vCPUs (AMD EPYC, Intel Xeon).", "HSE06 band edges of PbTiO₃, at listed points and over the zone, in our DFT code (5 atoms): 12 s on 16 vCPUs (AMD EPYC).", "HSE06 band edges of PbTiO₃ over the zone, without and with spin–orbit coupling, each started from r²SCAN, in our DFT code (5 atoms): 39 s on 16 vCPUs (Intel Xeon).", "HSE06 band edges of PbClF, at listed points and over the zone, in our DFT code (6 atoms): 9 s on 16 vCPUs (AMD EPYC).", "HSE06 band edges of PbClF over the zone, without and with spin–orbit coupling, each started from r²SCAN, in our DFT code (6 atoms): 44 s on 16 vCPUs (Intel Xeon)."]}